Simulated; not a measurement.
{"material": "C2/m Ni₃Sn₄(20-1) on Cmce LaOS(111)", "family": "metals on semiconductors and insulators", "design": {"substrate": "LaOS", "film": "Ni3Sn4", "fit": 1}, "method": "One abrupt interface between two stoichiometric slabs in vacuum, at 0 K, with the film strained to the substrate. Indices are on the axes of each space group's standard setting. Each crystal was relaxed beforehand in r²SCAN+rVV10 in VASP. The learned potential PET-MAD ranked its faces and endings, and with D3 chose the arrangement, and but for magnetic metals and some other magnets set the film's thinning and inner displacements and each slab's far face, which DFT holds as they are. r²SCAN+rVV10 in our DFT code (PAW, 480 eV, dipole correction) relaxed up to 6 Å on each side of the interface, and the same atoms of each slab alone, for up to three pairs of endings. The values are those of the pair with the highest work of separation less the cost of its two cuts, which is the potential's less what the bare slabs gain in DFT. Band edges are those of the unstrained bulk crystals in HSE06, plus any spin–orbit shift from r²SCAN in VASP, lined up by the atoms' potentials in each slab's middle, and followed to the interface along any field there.", "check_against_measurements": {"summary": "The barriers were compared with published measurements on 249 pairs, whatever face was measured and with a pair's two barriers related by its measured gap, and were 0.45 eV off for electrons and 0.53 for holes (root mean square), with the largest misses on wide gaps. Their differences between two substrates under one metal beat predicting none, though for electrons only narrowly without the gaps of over 5 eV, but those between two metals on one substrate didn't: they were 0.44 eV off against 0.38, though 70% of those measured at 0.2 eV or more had the right sign. The works were compared with those of 62 pairs, mostly from liquid drops on ceramics or glass and then raised by 28% (the median by which the solid metals' calculated surface energies exceed their liquids' measured surface tensions), and were 0.76 J/m² too high on average, most of all on nitrides, SiC and diamond, and their differences were worse than predicting none (1.04 against 0.54 J/m²). The dipole is unchecked. Where two metals' barriers were calculated to differ by 0.65 eV or more, the measured difference was typically a third of that, so a ranking of metals is the calculation's, and may not hold in real contacts. The 25 electron barriers that were calculated at 0.6 eV or less, with 1.5 eV or more for holes, were 0.5 eV too low on average. About a fifth of the library was added after this comparison: most of its magnets, ordered alloys and semimetals, every crystal of over 24 atoms, and those with Pr, Nd or a noble gas. Eleven electron barriers with those metals, seven of them Cr's, were then 0.77 eV off, or 0.43 without Cr on BN, which was 2.2 eV too low. Three more were stopped unfinished.", "properties": {"electron barrier": {"bar": "missed, with an error in a change of substrate of 0.63 eV, against a bar of 0.40 and 1.31 for predicting no change", "least_change_taken_as_resolved": "0.65 eV"}, "hole barrier": {"bar": "missed, with an error in a change of substrate of 0.80 eV, against a bar of 0.40 and 1.71 for predicting no change", "least_change_taken_as_resolved": "0.8 eV"}}, "failed": {"a barrier's change between two metals on one substrate": "an error of 0.44 eV, against a bar of 0.40 and 0.38 for predicting no change", "work of separation": "an error in a change of 1.04 J/m², against a bar of 0.45 and 0.54 for predicting no change"}}, "known_limit": "Against measurements of liquid metals on crystals with a gap, this method's works of separation did worse than predicting no change. They are those of ideal, clean faces, and can be many times the measured ones, above all on diamond, SiC and nitrides. Our DFT code often warns that a k-mesh, which is shifted off Γ, lacks the crystal's symmetry. For 107 bulk crystals with that warning, the HSE06 gaps were within 0.1 eV of VASP's. Its effect on the slabs is untested.", "warnings": ["Nothing tests how far the two crystals would react in time, or whether this interface could be grown. Other faces, endings or oxygen contents can give very different values."], "caution": "Some of these results are doubtful; see the notes after them.", "substrate": {"formula": "LaOS", "space_group": "Cmce", "lattice_lengths_A": [13.189, 5.927, 5.923], "face": "(111)", "cells_in_the_ending": 1, "outer_planes_before_relaxing": "La₂, O₂S at 0.4 Å, S₂ at 1.4 Å, O₂S at 2.4 Å", "on_the_relaxed_bare_face": "each element's outermost atom lies at a depth of 0.0 Å for S, 0.6 Å for La and 0.8 Å for O", "hse06_gap_eV": 2.51, "r2scan_rvv10_gap_without_spin_orbit_coupling_eV": 1.82, "spin_orbit_coupling_included": true, "bare_ionisation_energy_eV": 3.68, "bare_electron_affinity_eV": 1.16}, "film": {"formula": "Ni3Sn4", "space_group": "C2/m", "lattice_lengths_A": [12.135, 4.041, 5.201], "face": "(20-1)", "cells_in_the_ending": 1, "outer_planes_before_relaxing": "Sn, Ni at 0.3 Å, Ni at 0.7 Å, Ni at 1.2 Å", "on_the_relaxed_bare_face": "each element's outermost atom lies at a depth of 0.0 Å for Sn and 0.4 Å for Ni", "note": "The lattice lengths are the unstrained crystal's, and the bare levels the strained film's.", "bare_work_function_eV": 4.43}, "fit": "2 cells of Ni₃Sn₄(20-1) on 1 of LaOS(111), with [1-12] along [1-10], in 58.0 Å² and 102 atoms; the film is strained by +3.7% and +0.6% in the plane and −1.0% along its normal", "values": {"electron_barrier_eV": 1.7, "hole_barrier_eV": 0.81, "work_of_separation_J_per_m2": 1.13, "shortest_distance_across_A": 2.07, "interface_dipole_eV": 1.57}, "standard_errors": {}, "definitions": {"electron_barrier_eV": "The substrate's conduction edge less the Fermi level.", "hole_barrier_eV": "The Fermi level less the substrate's valence edge.", "work_of_separation_J_per_m2": "The energy to part the interface into two relaxed slabs, with the film still strained.", "shortest_distance_across_A": "The shortest distance between an atom of the substrate and one of the film.", "interface_dipole_eV": "How far joining raises the film's levels against the substrate's, from where a common vacuum level puts them."}, "search": ["the learned potential PET-MAD, with D3's dispersion, relaxed 48 placings of 3 pairs of endings, and has a work of separation of 1.13 J/m² for this one", "LaOS ends, before relaxing and in one cell of its face, in La₂, O₂S at 0.4 Å, S₂ at 1.4 Å, O₂S at 2.4 Å", "Ni₃Sn₄ ends, before relaxing and in one cell of its face, in Sn, Ni at 0.3 Å, Ni at 0.7 Å, Ni at 1.2 Å"], "other_endings": ["in the same DFT with Ni₃Sn₄ ending in Sn, Sn at 1.3 Å, Ni at 1.7 Å, Ni at 2.1 Å (the cut goes through a plane of Sn₂, and leaves it partly filled, with Sn), which ranks 0.16 J/m² behind: electron barrier 1.65 eV, hole barrier 0.86 eV, dipole +1.58 eV and work of separation 1.00 J/m², with a bare work function of 4.40 eV for Ni₃Sn₄ and Sn–O nearest across (its joined cell's furthest atom, of S, moved 0.60 Å; less sure, for the start of a reaction or of mixing)", "in the same DFT with Ni₃Sn₄ ending in Sn₂, Sn at 1.6 Å, Ni at 1.9 Å, Ni at 2.4 Å, which ranks 0.51 J/m² behind: electron barrier 2.13 eV, hole barrier 0.38 eV, dipole +1.42 eV and work of separation 0.62 J/m², with a bare work function of 4.71 eV for Ni₃Sn₄ and Sn–S nearest across (its joined cell's furthest atom, of S, moved 0.73 Å)"], "bonding": "shortest distance across 2.07 Å (Ni–O, the film's atom first); contacts within 1.17 times their covalent radii and 0.7 Å of both atoms' shortest: Ni–O 3.4 per nm² at 2.07–2.11 Å, Ni–S 3.4 per nm² at 2.19–2.24 Å, Sn–S 3.4 per nm² at 2.46–2.78 Å, Sn–La 3.4 per nm² at 3.24–3.27 Å, Ni–La 3.4 per nm² at 3.68–3.70 Å", "structure": {"cell_A": [[7.23, 0.0, 0.0], [-2.43, 8.019, 0.0], [0.0, 0.0, 46.08]], "symbols": "La La O S O S S O S O La La La La O S O S S O S O La La La La O S O S S O S O La La La La O S O S S O S O La La La La O S O S S O S O La La Sn Sn Sn Ni Ni Ni Sn Sn Sn Sn Ni Ni Ni Sn Sn Sn Sn Ni Ni Ni Sn Sn Sn Sn Ni Ni Ni Sn Sn Sn Sn Ni Ni Ni Sn Sn Sn Sn Ni Ni Ni Sn", "substrate_atoms": 60, "positions_from_the_learned_potential_A": [[4.3, 5.78, 7.5], [5.53, 1.61, 7.5], [2.69, 7.4, 7.73], [1.04, 0.34, 6.92], [4.1, 3.44, 7.67], [0.32, 3.4, 8.65], [-0.28, 5.41, 8.66], [3.56, 5.48, 9.63], [1.12, 0.36, 9.01], [4.75, 1.43, 9.66], [3.12, 3.15, 9.83], [1.87, 7.13, 9.91], [6.47, 1.98, 11.24], [5.27, 5.97, 11.24], [4.77, 3.67, 11.53], [0.86, 4.64, 11.54], [3.6, 7.65, 11.58], [0.24, 7.75, 12.55], [2.07, 1.73, 12.55], [5.97, 1.84, 13.52], [1.46, 4.83, 13.54], [4.78, 5.81, 13.57], [3.09, 7.51, 13.9], [4.31, 3.5, 13.9], [-0.78, 6.34, 15.19], [0.44, 2.33, 15.19], [7.19, 0.02, 15.52], [3.28, 1.0, 15.54], [6.0, 3.99, 15.56], [2.67, 4.1, 16.54], [2.07, 6.1, 16.54], [-1.26, 6.22, 17.52], [3.89, 1.19, 17.54], [-0.02, 2.17, 17.56], [5.52, 3.87, 17.89], [4.31, 7.88, 17.89], [1.65, 2.69, 19.18], [0.44, 6.7, 19.18], [-0.04, 4.39, 19.51], [3.28, 5.38, 19.53], [1.2, 0.34, 19.56], [5.1, 0.46, 20.53], [4.5, 2.46, 20.53], [1.26, 2.6, 21.47], [3.87, 5.55, 21.56], [-0.04, 6.54, 21.58], [0.67, 0.26, 21.86], [-0.52, 4.18, 21.84], [1.59, 7.04, 23.21], [2.85, 3.05, 23.17], [2.44, 0.75, 23.47], [6.28, 1.95, 23.78], [1.19, 4.72, 23.5], [4.79, 4.93, 24.51], [4.27, 6.97, 24.48], [0.65, 6.71, 25.65], [5.1, 1.94, 26.7], [2.05, 2.82, 25.65], [0.3, 4.34, 25.61], [1.62, 0.54, 25.65], [2.49, 7.29, 39.16], [0.88, 4.6, 38.92], [-1.74, 6.0, 37.56], [0.8, 6.77, 37.18], [3.47, 7.58, 36.86], [0.03, 4.35, 36.36], [2.64, 5.14, 36.25], [-0.08, 6.5, 34.79], [4.33, 7.84, 34.5], [2.84, 5.19, 33.21], [-1.78, 5.99, 32.89], [0.84, 6.77, 32.48], [3.45, 7.57, 32.09], [0.05, 4.35, 31.78], [4.56, 5.72, 30.47], [1.67, 7.09, 30.17], [0.2, 4.34, 28.86], [2.68, 5.21, 28.75], [-0.47, 1.82, 28.09], [0.91, 6.75, 27.64], [3.47, 7.38, 27.58], [3.7, 3.28, 39.16], [2.09, 0.59, 38.92], [-0.53, 1.99, 37.56], [2.02, 2.76, 37.18], [4.69, 3.57, 36.86], [1.24, 0.34, 36.36], [3.85, 1.13, 36.25], [1.13, 2.49, 34.79], [5.54, 3.83, 34.5], [4.05, 1.18, 33.21], [-0.57, 1.98, 32.89], [2.05, 2.76, 32.48], [4.67, 3.55, 32.08], [1.26, 0.35, 31.79], [5.82, 1.71, 30.45], [2.99, 3.02, 30.15], [1.58, 0.46, 28.88], [4.14, 1.18, 28.54], [-1.61, 6.07, 28.2], [2.09, 2.86, 27.73], [4.26, 4.23, 27.12]], "relaxed_positions_A": [[4.3, 5.78, 7.5], [5.53, 1.61, 7.5], [2.69, 7.4, 7.73], [1.04, 0.34, 6.92], [4.1, 3.44, 7.67], [0.32, 3.4, 8.65], [-0.28, 5.41, 8.66], [3.56, 5.48, 9.63], [1.12, 0.36, 9.01], [4.75, 1.43, 9.66], [3.12, 3.15, 9.83], [1.87, 7.13, 9.91], [6.47, 1.98, 11.24], [5.27, 5.97, 11.24], [4.77, 3.67, 11.53], [0.86, 4.64, 11.54], [3.6, 7.65, 11.58], [0.24, 7.75, 12.55], [2.07, 1.73, 12.55], [5.97, 1.84, 13.52], [1.46, 4.83, 13.54], [4.78, 5.81, 13.57], [3.09, 7.51, 13.9], [4.31, 3.5, 13.9], [-0.78, 6.34, 15.19], [0.44, 2.33, 15.19], [7.19, 0.02, 15.52], [3.28, 1.0, 15.54], [6.0, 3.99, 15.56], [2.67, 4.1, 16.54], [2.07, 6.1, 16.54], [-1.26, 6.22, 17.52], [3.89, 1.19, 17.54], [-0.02, 2.17, 17.56], [5.52, 3.87, 17.89], [4.31, 7.88, 17.89], [1.65, 2.69, 19.18], [0.44, 6.7, 19.18], [-0.04, 4.39, 19.51], [3.28, 5.38, 19.53], [1.2, 0.34, 19.56], [5.1, 0.46, 20.53], [4.5, 2.46, 20.53], [1.25, 2.59, 21.48], [3.86, 5.54, 21.55], [-0.03, 6.55, 21.58], [0.67, 0.27, 21.87], [-0.51, 4.19, 21.84], [1.59, 7.04, 23.24], [2.86, 3.04, 23.19], [2.44, 0.75, 23.49], [6.2, 1.99, 23.78], [1.2, 4.72, 23.51], [4.81, 4.99, 24.51], [4.27, 7.04, 24.51], [0.71, 6.72, 25.65], [5.09, 1.96, 26.74], [2.07, 2.81, 25.68], [0.32, 4.34, 25.62], [1.67, 0.53, 25.7], [2.52, 7.29, 39.25], [0.91, 4.61, 39.01], [-1.71, 6.0, 37.65], [0.84, 6.77, 37.27], [3.51, 7.58, 36.95], [0.06, 4.35, 36.45], [2.67, 5.14, 36.34], [-0.05, 6.51, 34.88], [4.36, 7.84, 34.59], [2.87, 5.19, 33.3], [-1.75, 6.0, 32.97], [0.87, 6.78, 32.57], [3.44, 7.57, 32.19], [0.04, 4.35, 31.82], [4.57, 5.74, 30.55], [1.68, 7.07, 30.24], [0.22, 4.34, 28.88], [2.73, 5.19, 28.8], [-0.49, 1.8, 28.17], [0.91, 6.73, 27.71], [3.47, 7.37, 27.63], [3.74, 3.28, 39.25], [2.13, 0.6, 39.01], [-0.49, 1.99, 37.65], [2.05, 2.76, 37.27], [4.72, 3.57, 36.95], [1.28, 0.34, 36.45], [3.88, 1.13, 36.34], [1.17, 2.5, 34.88], [5.57, 3.83, 34.59], [4.09, 1.18, 33.3], [-0.53, 1.99, 32.97], [2.08, 2.77, 32.57], [4.66, 3.53, 32.18], [1.28, 0.33, 31.84], [5.82, 1.68, 30.53], [3.01, 3.02, 30.21], [1.61, 0.44, 28.94], [4.17, 1.16, 28.62], [-1.6, 6.06, 28.27], [2.11, 2.84, 27.79], [4.28, 4.25, 27.14]], "largest_force_eV_per_A": 0.015}, "notes_on_the_results": {"warnings": ["The joined cell has rearranged, moving an atom of S in LaOS by 1.7 Å, and another search could end elsewhere.", "The crystals have begun to react or mix, and the values include that. These atoms have lost at least half of their shortest bonds to their own crystal, and are bonded to the other: 1 S of LaOS (from S to Ni)."]}, "run_times": ["structure search with the learned potential PET-MAD and D3 (102 atoms): 342 s on 16 vCPUs (AMD EPYC).", "r²SCAN+rVV10 potentials and edges of a bulk crystal in our DFT code (12 atoms): 8 s on 16 vCPUs (AMD EPYC).", "HSE06 band edges of a bulk crystal in our DFT code (12 atoms): 12 s on 16 vCPUs (AMD EPYC).", "r²SCAN+rVV10 relaxation of a slab in our DFT code, 7 runs (42 to 102 atoms): 41 to 453 s each on 16 vCPUs (AMD EPYC, Intel Xeon).", "r²SCAN+rVV10 single point of a slab in our DFT code, 7 runs (42 to 102 atoms): 58 to 434 s each on 16 vCPUs (Intel Xeon)."]}